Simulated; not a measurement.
{"material": "F-43m LiAlSi(100) on P-1 Nb₂Se₉(001)", "family": "junctions of semiconductors and insulators", "design": {"substrate": "Nb2Se9", "film": "LiAlSi", "fit": 1}, "method": "One abrupt interface between two stoichiometric slabs in vacuum, at 0 K, with the film strained to the substrate. Indices are on the axes of each space group's standard setting. Each crystal was relaxed beforehand in r²SCAN+rVV10 in VASP. The learned potential PET-MAD ranked its faces and endings, and with D3 chose the arrangement, and but for magnetic metals and some other magnets set the film's thinning and inner displacements and each slab's far face, which DFT holds as they are. r²SCAN+rVV10 in our DFT code (PAW, 480 eV, dipole correction) relaxed up to 6 Å on each side of the interface, and the same atoms of each slab alone, for up to three pairs of endings. The values are those of the pair with the highest work of separation less the cost of its two cuts, which is the potential's less what the bare slabs gain in DFT. Band edges are those of the unstrained bulk crystals in HSE06, plus any spin–orbit shift from r²SCAN in VASP, lined up by the atoms' potentials in each slab's middle, and followed to the interface along any field there.", "check_against_measurements": {"summary": "The valence offsets were compared with published measurements on 103 pairs, whatever face was measured, and the conduction offsets on 40, many of them derived from measured gaps. They were 0.91 and 0.93 eV off (root mean square). Half of the valence offsets were within 0.38 eV, but 19 missed by over 1 eV, and the worst by 3.9 eV. Sorted afterwards, those with a face that is said to be made neutral by a partly filled plane, or with a warning of a field, did no better than predicting no change, and those with a gap of over 6 eV were about 1.2 eV off. The work and the dipole are unchecked. About a fifth of the library was added after this comparison: most of its magnets, ordered alloys and semimetals, every crystal of over 24 atoms, and those with Pr, Nd or a noble gas.", "properties": {"valence offset": {"bar": "missed, with a mean error in a change of 0.92 eV, against a bar of 0.35 and 1.76 for predicting no change", "least_change_taken_as_resolved": "0.95 eV"}, "conduction offset": {"bar": "missed, with a mean error in a change of 0.70 eV, against a bar of 0.35 and 1.42 for predicting no change", "least_change_taken_as_resolved": "0.95 eV"}}}, "known_limit": "Our DFT code often warns that a k-mesh, which is shifted off Γ, lacks the crystal's symmetry. For 107 bulk crystals with that warning, the HSE06 gaps were within 0.1 eV of VASP's. Its effect on the slabs is untested.", "warnings": ["Nothing tests how far the two crystals would react in time, or whether this interface could be grown. Other faces, endings or oxygen contents can give very different values."], "caution": "Some of these results are doubtful; see the notes after them.", "substrate": {"formula": "Nb2Se9", "space_group": "P-1", "lattice_lengths_A": [8.204, 8.385, 8.469], "face": "(001)", "cells_in_the_ending": 1, "outer_planes_before_relaxing": "Se₂, NbSe₂ at 2.3 Å (the cut goes through a plane of Se₄, and leaves it partly filled, with Se₂)", "on_the_relaxed_bare_face": "each element's outermost atom lies at a depth of 0.0 Å for Se and 2.0 Å for Nb", "hse06_gap_eV": 1.49, "r2scan_rvv10_gap_without_spin_orbit_coupling_eV": 0.92, "spin_orbit_coupling_included": true, "bare_ionisation_energy_eV": 6.03, "bare_electron_affinity_eV": 4.54}, "film": {"formula": "LiAlSi", "space_group": "F-43m", "lattice_lengths_A": [5.909, 5.909, 5.909], "face": "(100)", "cells_in_the_ending": 2, "outer_planes_before_relaxing": "Si, Li₂Al₂ at 1.5 Å, Si₂ at 3.0 Å", "on_the_relaxed_bare_face": "each element's outermost atom lies at a depth of 0.0 Å for Li, 0.0 Å for Si and 1.9 Å for Al", "note": "The lattice lengths are the unstrained crystal's, and the bare levels the strained film's.", "hse06_gap_eV": 0.46, "r2scan_rvv10_gap_without_spin_orbit_coupling_eV": 0.27, "spin_orbit_coupling_included": false, "bare_ionisation_energy_eV": 4.61, "bare_electron_affinity_eV": 4.14}, "fit": "4 cells of LiAlSi(100) on 1 of Nb₂Se₉(001), with [01-1] along [100], in 68.7 Å² and 162 atoms; the film is strained by +1.5% and −3.0% in the plane and +0.5% along its normal", "values": {"valence_offset_eV": 0.9, "conduction_offset_eV": -0.12, "work_of_separation_J_per_m2": 1.79, "shortest_distance_across_A": 2.39, "interface_dipole_eV": -0.52, "alignment": "between types I and II, as the two conduction edges are nearly level"}, "standard_errors": {"valence_offset_eV": 0.07, "conduction_offset_eV": 0.07, "interface_dipole_eV": 0.07}, "definitions": {"valence_offset_eV": "The film's valence edge less the substrate's.", "conduction_offset_eV": "The film's conduction edge less the substrate's.", "work_of_separation_J_per_m2": "The energy to part the interface into two relaxed slabs, with the film still strained.", "shortest_distance_across_A": "The shortest distance between an atom of the substrate and one of the film.", "interface_dipole_eV": "How far joining raises the film's levels against the substrate's, from where a common vacuum level puts them.", "standard_errors": "Rough allowances for tied endings, a field in a slab, charge in r²SCAN's bands or a semimetal's gap on the k-mesh. They aren't statistical, and leave out the method's own error."}, "search": ["the learned potential PET-MAD, with D3's dispersion, relaxed 32 placings of 2 pairs of endings, and has a work of separation of 1.80 J/m² for this one", "Nb₂Se₉ ends, before relaxing and in one cell of its face, in Se₂, NbSe₂ at 2.3 Å (the cut goes through a plane of Se₄, and leaves it partly filled, with Se₂)", "LiAlSi(100) is made neutral by a partly filled outer plane, and ends, before relaxing and in 2 cells of its face, in Si, Li₂Al₂ at 1.5 Å, Si₂ at 3.0 Å"], "other_endings": ["in the same DFT with LiAlSi ending in LiAl, Si₂ at 1.5 Å, Li₂Al₂ at 3.0 Å, which ranks 0.54 J/m² behind: valence offset +0.98 eV, conduction offset −0.04 eV, dipole −1.35 eV and work of separation 1.20 J/m², with a bare ionisation energy of 3.70 eV for LiAlSi and Si–Se nearest across (its joined cell's furthest atom, of Li, moved 2.40 Å; less sure, for a field in a slab, states deep in a bare slab's gap, a rearranged joined cell, a rearranged bare slab and the start of a reaction or of mixing)"], "bonding": "shortest distance across 2.39 Å (Si–Se, the film's atom first); contacts within 1.17 times their covalent radii and 0.7 Å of both atoms' shortest: Si–Se 5.8 per nm² at 2.39–2.51 Å, Al–Se 5.8 per nm² at 2.42–2.48 Å, Li–Se 11.6 per nm² at 2.54–2.84 Å, Si–Nb 1.5 per nm² at 2.61 Å", "structure": {"cell_A": [[8.204, 0.0, 0.0], [-0.328, 8.379, 0.0], [0.0, 0.0, 64.0]], "symbols": "Se Se Se Se Nb Se Se Se Nb Se Se Se Se Nb Se Se Se Se Se Nb Se Se Se Se Nb Se Se Se Se Se Nb Se Se Se Se Nb Se Se Se Se Se Nb Se Se Se Se Nb Se Se Se Se Se Nb Se Se Se Se Nb Se Se Se Nb Se Se Se Se Si Li Al Li Al Si Si Li Al Li Al Si Si Li Al Li Al Si Si Li Al Li Al Si Si Li Al Li Al Si Si Li Al Li Al Si Si Li Al Li Al Si Si Li Al Li Al Si Si Li Al Li Al Si Si Li Al Li Al Si Si Li Al Li Al Si Si Li Al Li Al Si Si Li Al Li Al Si Si Li Al Li Al Si Si Li Al Li Al Si Si Li Al Li Al Si", "substrate_atoms": 66, "positions_from_the_learned_potential_A": [[4.67, 4.09, 6.6], [6.63, 2.85, 6.65], [1.27, 1.84, 8.68], [4.17, 0.46, 8.53], [5.07, 2.66, 8.65], [2.61, 3.65, 9.36], [7.26, 2.11, 9.92], [1.62, 7.34, 10.85], [2.87, 1.46, 10.84], [5.16, 2.91, 11.2], [0.77, 2.37, 12.13], [3.61, 7.69, 11.99], [7.1, 7.56, 12.77], [1.73, 0.14, 13.19], [2.81, 2.48, 13.31], [6.26, 0.4, 14.42], [1.56, 6.19, 14.61], [5.1, 5.22, 14.64], [7.13, 4.11, 14.73], [7.18, 6.67, 15.37], [0.46, 0.72, 15.5], [2.6, 8.11, 15.51], [2.4, 3.19, 16.91], [4.87, 2.21, 16.93], [6.03, 4.63, 17.06], [6.08, 7.2, 17.7], [-0.09, 6.08, 17.79], [3.45, 5.12, 17.82], [7.28, 2.52, 18.01], [2.61, 0.33, 19.18], [3.59, 2.77, 19.23], [6.09, 3.76, 19.65], [1.4, 3.68, 20.37], [4.57, 0.6, 20.39], [8.08, 0.53, 21.11], [2.38, 1.51, 21.53], [3.36, 3.96, 21.59], [6.89, 1.77, 22.75], [2.19, 7.55, 22.94], [5.73, 6.58, 22.97], [7.77, 5.47, 23.06], [7.82, 8.04, 23.71], [1.1, 2.08, 23.83], [3.57, 1.1, 23.85], [3.04, 4.55, 25.25], [5.51, 3.57, 25.27], [6.66, 5.99, 25.39], [7.04, 0.18, 26.03], [0.54, 7.45, 26.12], [4.09, 6.48, 26.15], [7.92, 3.88, 26.34], [3.36, 1.66, 27.38], [4.26, 4.12, 27.56], [6.72, 5.13, 27.97], [2.03, 4.91, 28.79], [5.29, 1.94, 28.71], [0.7, 1.58, 29.15], [3.02, 2.67, 29.74], [4.0, 5.07, 30.03], [7.42, 2.81, 30.54], [3.2, 0.28, 31.01], [0.97, 1.46, 31.71], [1.98, 3.45, 32.93], [5.63, 3.66, 32.9], [5.69, 8.36, 33.22], [0.61, 7.47, 33.1], [7.24, 7.76, 57.4], [5.64, 3.61, 56.11], [7.52, 0.87, 55.56], [0.98, 3.53, 56.09], [3.38, 2.08, 55.56], [1.34, 1.48, 54.24], [5.45, 1.48, 54.29], [7.34, 5.64, 52.74], [1.26, 3.57, 52.83], [7.49, 1.5, 52.74], [5.37, 3.57, 52.83], [7.25, 7.76, 51.31], [7.42, 3.57, 51.31], [1.1, 7.76, 49.81], [7.5, 1.48, 49.83], [1.26, 3.57, 49.81], [3.4, 1.48, 49.83], [1.35, 1.48, 48.34], [5.45, 1.48, 48.34], [3.4, 1.48, 46.84], [1.26, 3.57, 46.86], [7.5, 1.48, 46.84], [5.37, 3.57, 46.86], [7.25, 7.76, 45.37], [7.42, 3.57, 45.37], [5.37, 3.57, 43.87], [7.5, 1.48, 43.89], [1.26, 3.57, 43.87], [7.33, 5.67, 43.89], [1.35, 1.48, 42.4], [5.45, 1.48, 42.4], [3.4, 1.48, 40.9], [1.26, 3.57, 40.92], [7.5, 1.48, 40.9], [1.1, 7.76, 40.92], [7.25, 7.76, 39.43], [7.42, 3.57, 39.43], [1.08, 7.72, 37.98], [7.48, 1.47, 37.96], [1.29, 3.57, 37.95], [7.37, 5.69, 37.89], [1.35, 1.45, 36.5], [5.37, 1.51, 36.55], [6.72, 5.96, 33.34], [0.77, 3.44, 35.15], [7.12, 8.25, 35.5], [6.22, 3.51, 35.33], [7.32, 2.05, 33.48], [3.3, 3.57, 57.4], [1.38, 7.8, 56.11], [3.26, 5.06, 55.56], [4.92, 7.72, 56.09], [7.31, 6.27, 55.56], [5.28, 5.67, 54.24], [1.18, 5.67, 54.29], [3.41, 1.45, 52.74], [5.2, 7.76, 52.83], [3.22, 5.69, 52.74], [1.1, 7.76, 52.83], [3.31, 3.57, 51.31], [3.15, 7.76, 51.31], [5.37, 3.57, 49.81], [3.23, 5.67, 49.83], [5.2, 7.76, 49.81], [7.33, 5.67, 49.83], [5.28, 5.67, 48.34], [1.18, 5.67, 48.34], [7.34, 5.67, 46.84], [5.2, 7.76, 46.86], [3.23, 5.67, 46.84], [1.1, 7.76, 46.86], [3.31, 3.57, 45.37], [3.15, 7.76, 45.37], [1.1, 7.76, 43.87], [3.23, 5.67, 43.89], [5.2, 7.76, 43.87], [3.4, 1.48, 43.89], [5.28, 5.67, 42.4], [1.18, 5.67, 42.4], [7.34, 5.67, 40.9], [5.2, 7.76, 40.92], [3.23, 5.67, 40.9], [5.37, 3.57, 40.92], [3.31, 3.57, 39.43], [3.15, 7.76, 39.43], [5.31, 3.63, 37.96], [3.27, 5.63, 37.88], [5.23, 7.75, 37.96], [3.36, 1.5, 37.99], [5.34, 5.72, 36.34], [1.23, 5.62, 36.41], [3.97, 1.75, 33.02], [4.39, 7.86, 35.24], [3.58, 4.88, 34.3], [1.73, 7.78, 35.28], [3.05, 7.26, 33.0]], "relaxed_positions_A": [[4.67, 4.09, 6.6], [6.63, 2.85, 6.65], [1.27, 1.84, 8.68], [4.17, 0.46, 8.53], [5.07, 2.66, 8.65], [2.61, 3.65, 9.36], [7.26, 2.11, 9.92], [1.62, 7.34, 10.85], [2.87, 1.46, 10.84], [5.16, 2.91, 11.2], [0.77, 2.37, 12.13], [3.61, 7.69, 11.99], [7.1, 7.56, 12.77], [1.73, 0.14, 13.19], [2.81, 2.48, 13.31], [6.26, 0.4, 14.42], [1.56, 6.19, 14.61], [5.1, 5.22, 14.64], [7.13, 4.11, 14.73], [7.18, 6.67, 15.37], [0.46, 0.72, 15.5], [2.6, 8.11, 15.51], [2.4, 3.19, 16.91], [4.87, 2.21, 16.93], [6.03, 4.63, 17.06], [6.08, 7.2, 17.7], [-0.09, 6.08, 17.79], [3.45, 5.12, 17.82], [7.28, 2.52, 18.01], [2.61, 0.33, 19.18], [3.59, 2.77, 19.23], [6.09, 3.76, 19.65], [1.4, 3.68, 20.37], [4.57, 0.6, 20.39], [8.08, 0.53, 21.11], [2.38, 1.51, 21.53], [3.36, 3.96, 21.59], [6.89, 1.77, 22.75], [2.19, 7.55, 22.94], [5.73, 6.58, 22.97], [7.77, 5.47, 23.06], [7.82, 8.04, 23.71], [1.1, 2.08, 23.83], [3.57, 1.1, 23.85], [3.04, 4.55, 25.25], [5.51, 3.57, 25.27], [6.66, 5.99, 25.39], [7.04, 0.18, 26.03], [0.54, 7.45, 26.12], [4.09, 6.48, 26.15], [7.92, 3.88, 26.34], [3.26, 1.67, 27.37], [4.22, 4.12, 27.56], [6.71, 5.13, 27.98], [2.02, 5.01, 28.76], [5.16, 1.88, 28.71], [0.62, 1.68, 29.45], [2.91, 2.76, 29.71], [3.98, 5.14, 30.02], [7.28, 3.02, 30.75], [3.65, 1.92, 32.08], [1.06, 2.31, 32.05], [1.73, 4.65, 33.13], [5.68, 4.52, 33.07], [6.05, 8.89, 33.4], [0.96, 8.27, 33.01], [7.37, 8.63, 57.54], [5.77, 4.48, 56.25], [7.65, 1.74, 55.7], [1.11, 4.4, 56.23], [3.5, 2.95, 55.7], [1.47, 2.34, 54.38], [5.57, 2.35, 54.43], [7.47, 6.51, 52.88], [1.39, 4.44, 52.97], [7.61, 2.37, 52.88], [5.49, 4.43, 52.97], [7.38, 8.63, 51.45], [7.54, 4.44, 51.45], [1.22, 8.63, 49.95], [7.62, 2.35, 49.97], [1.39, 4.44, 49.95], [3.52, 2.35, 49.97], [1.47, 2.35, 48.48], [5.57, 2.35, 48.48], [3.52, 2.35, 46.98], [1.39, 4.44, 47.0], [7.62, 2.35, 46.98], [5.49, 4.44, 47.0], [7.38, 8.63, 45.51], [7.54, 4.44, 45.51], [5.49, 4.44, 44.01], [7.62, 2.35, 44.03], [1.39, 4.44, 44.01], [7.46, 6.53, 44.03], [1.47, 2.35, 42.54], [5.57, 2.35, 42.54], [3.52, 2.35, 41.04], [1.39, 4.44, 41.06], [7.62, 2.35, 41.04], [1.22, 8.63, 41.06], [7.38, 8.63, 39.57], [7.54, 4.44, 39.57], [1.23, 8.61, 38.1], [7.63, 2.31, 38.03], [1.43, 4.4, 38.06], [7.47, 6.56, 38.07], [1.53, 2.28, 36.5], [5.52, 2.35, 36.57], [7.76, 6.09, 32.83], [0.74, 4.33, 35.32], [7.34, 8.58, 35.76], [6.28, 4.47, 35.46], [7.25, 2.76, 33.65], [3.43, 4.44, 57.54], [1.5, 8.67, 56.25], [3.38, 5.93, 55.7], [5.04, 8.59, 56.23], [7.44, 7.14, 55.7], [5.41, 6.53, 54.38], [1.31, 6.54, 54.43], [3.53, 2.32, 52.88], [5.32, 8.63, 52.97], [3.35, 6.56, 52.88], [1.22, 8.62, 52.97], [3.44, 4.44, 51.45], [3.27, 8.63, 51.45], [5.49, 4.44, 49.95], [3.36, 6.53, 49.97], [5.32, 8.63, 49.95], [7.46, 6.53, 49.97], [5.41, 6.53, 48.48], [1.3, 6.53, 48.48], [7.46, 6.53, 46.98], [5.32, 8.63, 47.0], [3.36, 6.53, 46.98], [1.22, 8.63, 47.0], [3.44, 4.44, 45.51], [3.27, 8.63, 45.51], [1.22, 8.63, 44.01], [3.36, 6.53, 44.03], [5.32, 8.63, 44.01], [3.52, 2.35, 44.03], [5.41, 6.53, 42.54], [1.3, 6.53, 42.54], [7.46, 6.53, 41.04], [5.32, 8.63, 41.06], [3.36, 6.53, 41.04], [5.49, 4.44, 41.06], [3.44, 4.44, 39.57], [3.27, 8.63, 39.57], [5.44, 4.45, 38.1], [3.35, 6.52, 38.09], [5.33, 8.64, 38.11], [3.51, 2.36, 38.09], [5.39, 6.56, 36.57], [1.33, 6.51, 36.56], [3.62, 3.05, 34.36], [4.63, 8.62, 35.34], [3.49, 5.94, 34.64], [1.91, 8.57, 35.28], [3.46, 8.08, 32.95]], "largest_force_eV_per_A": 0.058}, "notes_on_the_results": {"warnings": ["The slab of Nb₂Se₉ carries a field, by which its levels are put 0.49 eV lower at the interface than in its middle. The values are less sure for that.", "Alone, the slab of Nb₂Se₉ has states deep in its gap, as a face that isn't fully reconstructed does. Its bare levels, the dipole and the work may therefore be far from a real surface's, and so may the line-up where the crystals hardly bond.", "LiAlSi's bare levels, and so the dipole, are those of its partly filled plane, and may be far from a real surface's. So may the line-up, where the crystals hardly bond.", "The joined cell has next to no gap in r²SCAN, so the offsets depend on how the states there are filled.", "The joined cell has rearranged, moving an atom of Se in Nb₂Se₉ by 2.7 Å and an atom of Li in LiAlSi by 2.3 Å, and another search could end elsewhere.", "The crystals have begun to react or mix, and the values include that. These atoms have lost at least half of their shortest bonds to their own crystal, and are bonded to the other: 2 Se of Nb₂Se₉ (from Se to Si), 3 Se of Nb₂Se₉ (from Se to Al), 1 Li of LiAlSi (from Si to Se) and 1 Si of LiAlSi (from Li to Se).", "Alone, the slab of LiAlSi has rearranged, moving an atom of Li by 2.4 Å. Its bare levels are that slab's, and the work is measured against it."]}, "run_times": ["structure search with the learned potential PET-MAD and D3 (162 atoms): 734 s on 16 vCPUs (AMD EPYC).", "r²SCAN+rVV10 potentials and edges of a bulk crystal in our DFT code, 2 runs (3 to 22 atoms): 9 to 24 s each on 16 vCPUs (AMD EPYC, Intel Xeon).", "HSE06 band edges of a bulk crystal in our DFT code (22 atoms): 25 s on 60 vCPUs (AMD EPYC).", "HSE06 band edges of a bulk crystal in our DFT code (3 atoms): 5 s on 16 vCPUs (AMD EPYC).", "r²SCAN+rVV10 relaxation of a slab in our DFT code, 6 runs (66 to 162 atoms): 68 to 1,582 s each on 16 vCPUs (AMD EPYC, Intel Xeon).", "r²SCAN+rVV10 single point of a slab in our DFT code, 5 runs (66 to 162 atoms): 48 to 426 s each on 16 vCPUs (AMD EPYC, Intel Xeon)."]}